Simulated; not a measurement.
{"formula": "RaSrP6", "space_group": "Cm", "property": "Bader charges", "method": {"name": "r²SCAN, with Bader's analysis of the density", "program": "our DFT code", "known_error": "In our tests on over 100 crystals, our DFT code's and VASP's mean charges of an element differed by 0.01 e in the median, and by about 0.3 e at most, in perchlorates, where our DFT code's match a calculation with all the electrons."}, "notes": ["Sites are numbered by element in the order of the structure's list, and are given only where an element's atoms differ by 0.05 e or more.", "A Bader charge is not an oxidation state: in a salt it's usually smaller, and in an alloy it also counts how the atoms share the space.", "Our own script averages the atoms' charges, and gives any maximum of the density on a bond between two like atoms of a non-metal or metalloid to those atoms.", "The values leave out spin–orbit coupling.", "The remaining notes are on the crystal's structure and ground state.", "Nearly all the compounds of Ra from which the hull is built are copies of like elements' compounds, so a missing competing phase is likelier than usual."], "caution": "The crystal's structure or ground state is in some doubt; see the notes after the results.", "values": {"mean_charges_e": {"Ra": 1.4, "Sr": 1.49, "P": -0.48}, "charges_of_unlike_sites_e": {"P1": -0.2, "P2": -0.22, "P3": -0.62, "P4": -0.61}, "mean_basin_volumes_Å3": {"Ra": 29.2, "Sr": 20.5, "P": 24.3}}, "structure": {"cell": {"a": 9.65, "b": 7.433, "c": 5.941, "beta": 113.46}, "sites": [["Ra", "2a", 0, 0, 0], ["Sr", "2a", 0.323, 0, 0.6995], ["P", "2a", 0.6407, 0, 0.5357], ["P", "2a", 0.6811, 0, 0.1824], ["P", "4b", 0.0216, 0.2504, 0.5338], ["P", "4b", 0.304, 0.246, 0.1998]], "relaxed_in": "r²SCAN", "starting_structure": "a guess, made by putting other elements into another crystal's structure, with its cell estimated from like compounds, by learned potentials and a fit to DFT's volumes"}, "ground_state": {"method": "r²SCAN", "program": "our DFT code", "energy_above_hull_meV_per_atom": 54, "magnetic_order": "none"}, "notes_on_the_results": {"notes": ["The remaining notes are on the crystal's structure and ground state.", "In r²SCAN, a gap as narrow as this crystal's is often half the real one, or less."]}, "run_times": {"this_property": ["Our DFT code, r²SCAN single point with Bader charges (8 atoms, 192 k-points): 38 s on 4 vCPUs (Intel Xeon)."]}}